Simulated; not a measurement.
{"material": "F-43m InP(110) on R-3c IrF₃(10-14)", "family": "junctions of semiconductors and insulators", "design": {"substrate": "IrF3", "film": "InP", "fit": 1}, "method": "One abrupt interface between two stoichiometric slabs in vacuum, at 0 K, with the film strained to the substrate. Indices are on the axes of each space group's standard setting. Each crystal was relaxed beforehand in r²SCAN+rVV10 in VASP. The learned potential PET-MAD ranked its faces and endings, and with D3 chose the arrangement, and but for magnetic metals and some other magnets set the film's thinning and inner displacements and each slab's far face, which DFT holds as they are. r²SCAN+rVV10 in our DFT code (PAW, 480 eV, dipole correction) relaxed up to 6 Å on each side of the interface, and the same atoms of each slab alone, for up to three pairs of endings. The values are those of the pair with the highest work of separation less the cost of its two cuts, which is the potential's less what the bare slabs gain in DFT. Band edges are those of the unstrained bulk crystals in HSE06, plus any spin–orbit shift from r²SCAN in VASP, lined up by the atoms' potentials in each slab's middle, and followed to the interface along any field there.", "check_against_measurements": {"summary": "The valence offsets were compared with published measurements on 103 pairs, whatever face was measured, and the conduction offsets on 40, many of them derived from measured gaps. They were 0.91 and 0.93 eV off (root mean square). Half of the valence offsets were within 0.38 eV, but 19 missed by over 1 eV, and the worst by 3.9 eV. Sorted afterwards, those with a face that is said to be made neutral by a partly filled plane, or with a warning of a field, did no better than predicting no change, and those with a gap of over 6 eV were about 1.2 eV off. The work and the dipole are unchecked. About a fifth of the library was added after this comparison: most of its magnets, ordered alloys and semimetals, every crystal of over 24 atoms, and those with Pr, Nd or a noble gas.", "properties": {"valence offset": {"bar": "missed, with a mean error in a change of 0.92 eV, against a bar of 0.35 and 1.76 for predicting no change", "least_change_taken_as_resolved": "0.95 eV"}, "conduction offset": {"bar": "missed, with a mean error in a change of 0.70 eV, against a bar of 0.35 and 1.42 for predicting no change", "least_change_taken_as_resolved": "0.95 eV"}}}, "known_limit": "Our DFT code often warns that a k-mesh, which is shifted off Γ, lacks the crystal's symmetry. For 107 bulk crystals with that warning, the HSE06 gaps were within 0.1 eV of VASP's. Its effect on the slabs is untested.", "warnings": ["Nothing tests how far the two crystals would react in time, or whether this interface could be grown. Other faces, endings or oxygen contents can give very different values."], "caution": "Some of these results are doubtful; see the notes after them.", "substrate": {"formula": "IrF3", "space_group": "R-3c", "lattice_lengths_A": [4.888, 4.888, 13.604], "face": "(10-14)", "cells_in_the_ending": 1, "outer_planes_before_relaxing": "F₂, Ir₂F₂ at 0.9 Å, F₂ at 1.7 Å, F₂ at 2.7 Å", "on_the_relaxed_bare_face": "each element's outermost atom lies at a depth of 0.0 Å for F and 1.2 Å for Ir", "hse06_gap_eV": 3.23, "r2scan_rvv10_gap_without_spin_orbit_coupling_eV": 1.74, "spin_orbit_coupling_included": true, "bare_ionisation_energy_eV": 7.97, "bare_electron_affinity_eV": 4.74}, "film": {"formula": "InP", "space_group": "F-43m", "lattice_lengths_A": [5.886, 5.886, 5.886], "face": "(110)", "cells_in_the_ending": 1, "outer_planes_before_relaxing": "InP, InP at 2.1 Å", "on_the_relaxed_bare_face": "each element's outermost atom lies at a depth of 0.0 Å for P and 0.7 Å for In", "note": "The lattice lengths are the unstrained crystal's, and the bare levels the strained film's.", "hse06_gap_eV": 1.38, "r2scan_rvv10_gap_without_spin_orbit_coupling_eV": 1.06, "spin_orbit_coupling_included": true, "bare_ionisation_energy_eV": 5.56, "bare_electron_affinity_eV": 4.18}, "fit": "3 cells of InP(110) on 2 of IrF₃(10-14), with [1-1-2] along [20-2-1], in 70.8 Å² and 178 atoms; the film is strained by +0.4% and −4.1% in the plane and +1.4% along its normal", "values": {"valence_offset_eV": 0.46, "conduction_offset_eV": -1.39, "work_of_separation_J_per_m2": 2.09, "shortest_distance_across_A": 2.2, "interface_dipole_eV": -1.95, "alignment": "straddling (type I), with the lower conduction edge in InP and the higher valence edge in InP"}, "standard_errors": {}, "definitions": {"valence_offset_eV": "The film's valence edge less the substrate's.", "conduction_offset_eV": "The film's conduction edge less the substrate's.", "work_of_separation_J_per_m2": "The energy to part the interface into two relaxed slabs, with the film still strained.", "shortest_distance_across_A": "The shortest distance between an atom of the substrate and one of the film.", "interface_dipole_eV": "How far joining raises the film's levels against the substrate's, from where a common vacuum level puts them."}, "search": ["the learned potential PET-MAD, with D3's dispersion, relaxed 64 placings of 3 pairs of endings, and has a work of separation of 2.07 J/m² for this one", "IrF₃ ends, before relaxing and in one cell of its face, in F₂, Ir₂F₂ at 0.9 Å, F₂ at 1.7 Å, F₂ at 2.7 Å", "InP ends, before relaxing and in one cell of its face, in InP, InP at 2.1 Å"], "other_endings": ["in the same DFT with IrF₃ ending in F₂, Ir₂F₂ at 1.8 Å, F₂ at 2.7 Å, which ranks 0.12 J/m² behind: valence offset +0.15 eV, conduction offset −1.70 eV, dipole −2.32 eV and work of separation 2.04 J/m², with a bare ionisation energy of 8.02 eV for IrF₃ and In–F nearest across (its joined cell's furthest atom, of F, moved 2.71 Å; less sure, for a field in a slab, states deep in a bare slab's gap, a rearranged joined cell and a rearranged bare slab)", "in the same DFT with IrF₃ ending in F, F at 0.9 Å, Ir₂F₂ at 1.8 Å, F₂ at 2.7 Å (the cut goes through a plane of F₂, and leaves it partly filled, with F), which ranks 0.16 J/m² behind: valence offset −0.02 eV, conduction offset −1.87 eV, dipole −2.69 eV and work of separation 2.11 J/m², with a bare ionisation energy of 8.22 eV for IrF₃ and P–F nearest across (its joined cell's furthest atom, of In, moved 1.06 Å; less sure, for next to no gap in the joined cell and states deep in a bare slab's gap)"], "bonding": "shortest distance across 2.20 Å (In–F, the film's atom first); contacts within 1.17 times their covalent radii and 0.7 Å of both atoms' shortest: In–F 4.2 per nm² at 2.20–2.26 Å, P–Ir 4.2 per nm² at 2.26–2.33 Å, In–Ir 1.4 per nm² at 2.72 Å", "structure": {"cell_A": [[0.0, 7.24, 0.0], [-9.776, 0.0, 0.0], [0.0, 0.0, 56.0]], "symbols": "F F Ir Ir F F F F F F Ir Ir F F F F F F Ir Ir F F F F F F Ir Ir F F F F F F Ir Ir F F F F F F Ir Ir F F F F F F Ir Ir F F F F F F Ir Ir F F F F F F Ir Ir F F F F F F Ir Ir F F F F F F Ir Ir F F F F F F Ir Ir F F F F F F Ir Ir F F F F F F Ir Ir F F F F In P In P In P In P In P In P In P In P In P In P In P In P In P In P In P In P In P In P In P In P In P In P In P In P In P In P In P In P In P In P In P In P In P", "substrate_atoms": 112, "positions_from_the_learned_potential_A": [[-3.62, 2.89, 7.6], [-1.27, 6.5, 7.59], [-0.02, 5.77, 8.81], [-9.76, 2.15, 8.82], [-4.0, 0.33, 8.72], [-0.89, 3.95, 8.72], [-1.61, 1.28, 9.74], [-3.28, 4.9, 9.75], [-0.76, 6.01, 10.64], [-4.13, 2.38, 10.64], [-2.45, 1.65, 11.52], [-2.44, 5.27, 11.52], [-1.58, 3.45, 11.51], [-3.31, 7.07, 11.5], [-4.08, 4.52, 12.4], [-0.8, 0.9, 12.4], [-3.23, 2.02, 13.35], [-1.65, 5.64, 13.35], [-0.0, 4.9, 14.2], [-0.0, 1.28, 14.2], [-4.02, 6.71, 14.2], [-0.87, 3.09, 14.2], [-1.65, 0.54, 15.06], [-3.23, 4.16, 15.06], [-0.79, 5.32, 16.0], [-4.1, 1.7, 16.0], [-2.44, 0.96, 16.85], [-2.44, 4.58, 16.85], [-1.58, 2.77, 16.85], [-3.31, 6.39, 16.85], [-4.1, 3.84, 17.71], [-0.79, 0.22, 17.71], [-3.23, 1.38, 18.65], [-1.65, 5.0, 18.65], [-0.0, 4.26, 19.5], [-0.0, 0.64, 19.5], [-4.02, 6.07, 19.5], [-0.87, 2.45, 19.5], [-1.65, 7.14, 20.36], [-3.23, 3.52, 20.36], [-0.74, 4.65, 21.33], [-4.07, 0.99, 21.3], [-2.39, 0.29, 22.2], [-2.43, 3.94, 22.14], [-1.58, 2.12, 22.27], [-3.27, 5.74, 22.11], [-4.17, 3.31, 22.86], [-0.76, 7.05, 23.24], [-3.11, 0.39, 24.05], [-1.65, 4.5, 23.92], [-4.8, 3.2, 24.84], [-4.76, 6.79, 24.81], [-3.96, 5.01, 25.21], [-0.68, 2.07, 25.35], [-1.5, 0.03, 26.3], [-2.98, 2.56, 25.11], [-8.51, 2.89, 7.6], [-6.16, 6.5, 7.59], [-4.9, 5.77, 8.81], [-4.88, 2.15, 8.82], [-8.89, 0.33, 8.72], [-5.78, 3.95, 8.72], [-6.5, 1.28, 9.74], [-8.17, 4.9, 9.75], [-5.65, 6.01, 10.64], [-9.02, 2.38, 10.64], [-7.34, 1.65, 11.52], [-7.33, 5.27, 11.52], [-6.47, 3.45, 11.51], [-8.2, 7.07, 11.5], [-8.97, 4.52, 12.4], [-5.69, 0.9, 12.4], [-8.12, 2.02, 13.35], [-6.54, 5.64, 13.35], [-4.89, 4.9, 14.2], [-4.89, 1.28, 14.2], [-8.91, 6.71, 14.2], [-5.75, 3.09, 14.2], [-6.54, 0.54, 15.06], [-8.12, 4.16, 15.06], [-5.68, 5.32, 16.0], [-8.99, 1.7, 16.0], [-7.33, 0.96, 16.85], [-7.33, 4.58, 16.85], [-6.47, 2.77, 16.85], [-8.2, 6.39, 16.85], [-8.99, 3.84, 17.71], [-5.68, 0.22, 17.71], [-8.12, 1.38, 18.65], [-6.54, 5.0, 18.65], [-4.89, 4.26, 19.5], [-4.89, 0.64, 19.5], [-8.91, 6.07, 19.5], [-5.75, 2.45, 19.5], [-6.54, 7.14, 20.36], [-8.12, 3.52, 20.36], [-5.75, 4.62, 21.27], [-9.0, 1.05, 21.31], [-7.36, 0.22, 22.15], [-7.35, 3.82, 22.22], [-6.5, 2.02, 22.1], [-8.2, 5.64, 22.22], [-8.94, 3.21, 23.26], [-5.78, 6.59, 22.88], [-8.02, 0.68, 24.01], [-6.56, 3.94, 24.09], [-0.09, 3.95, 25.06], [-9.63, 0.26, 25.15], [-8.96, 5.68, 24.79], [-5.54, 1.39, 24.41], [-6.35, 5.89, 25.6], [-8.24, 3.5, 26.14], [-9.11, 5.19, 47.73], [-8.24, 0.18, 48.41], [-8.9, 1.22, 46.14], [-8.14, 3.64, 46.03], [-8.89, 4.85, 43.92], [-8.15, 0.04, 43.98], [-8.89, 1.21, 41.84], [-8.14, 3.63, 41.84], [-8.89, 4.83, 39.73], [-8.14, 0.01, 39.73], [-8.89, 1.21, 37.62], [-8.14, 3.63, 37.62], [-8.89, 4.83, 35.52], [-8.14, 0.01, 35.52], [-8.89, 1.21, 33.41], [-8.14, 3.63, 33.41], [-8.97, 4.92, 31.42], [-8.11, 0.05, 31.28], [-9.01, 1.29, 29.22], [-8.02, 3.58, 29.54], [-8.63, 5.03, 27.65], [-8.37, 0.21, 27.05], [-2.6, 2.78, 47.73], [-1.72, 5.01, 48.41], [-2.38, 6.04, 46.14], [-1.62, 1.23, 46.03], [-2.38, 2.44, 43.92], [-1.63, 4.87, 43.98], [-2.37, 6.04, 41.84], [-1.62, 1.22, 41.84], [-2.37, 2.42, 39.73], [-1.62, 4.84, 39.73], [-2.37, 6.04, 37.62], [-1.62, 1.22, 37.62], [-2.37, 2.42, 35.52], [-1.62, 4.84, 35.52], [-2.37, 6.04, 33.41], [-1.62, 1.22, 33.41], [-2.37, 2.44, 31.34], [-1.69, 4.87, 31.19], [-2.34, 5.9, 28.83], [-1.7, 1.06, 29.34], [-2.46, 2.1, 27.18], [-1.2, 4.32, 27.05], [-5.86, 0.36, 47.73], [-4.98, 2.59, 48.41], [-5.64, 3.63, 46.14], [-4.88, 6.05, 46.03], [-5.64, 0.03, 43.92], [-4.89, 2.45, 43.98], [-5.63, 3.63, 41.84], [-4.88, 6.05, 41.84], [-5.63, 0.01, 39.73], [-4.88, 2.43, 39.73], [-5.63, 3.63, 37.62], [-4.88, 6.05, 37.62], [-5.63, 0.01, 35.52], [-4.88, 2.43, 35.52], [-5.63, 3.63, 33.41], [-4.88, 6.05, 33.41], [-5.59, 0.02, 31.27], [-4.86, 2.45, 31.3], [-5.56, 3.74, 29.21], [-4.87, 6.15, 29.09], [-5.79, 0.26, 27.12], [-4.97, 2.65, 27.03]], "relaxed_positions_A": [[-3.62, 2.89, 7.6], [-1.27, 6.5, 7.59], [-0.02, 5.77, 8.81], [-9.76, 2.15, 8.82], [-4.0, 0.33, 8.72], [-0.89, 3.95, 8.72], [-1.61, 1.28, 9.74], [-3.28, 4.9, 9.75], [-0.76, 6.01, 10.64], [-4.13, 2.38, 10.64], [-2.45, 1.65, 11.52], [-2.44, 5.27, 11.52], [-1.58, 3.45, 11.51], [-3.31, 7.07, 11.5], [-4.08, 4.52, 12.4], [-0.8, 0.9, 12.4], [-3.23, 2.02, 13.35], [-1.65, 5.64, 13.35], [0.0, 4.9, 14.2], [0.0, 1.28, 14.2], [-4.02, 6.71, 14.2], [-0.87, 3.09, 14.2], [-1.65, 0.54, 15.06], [-3.23, 4.16, 15.06], [-0.79, 5.32, 16.0], [-4.1, 1.7, 16.0], [-2.44, 0.96, 16.85], [-2.44, 4.58, 16.85], [-1.58, 2.77, 16.85], [-3.31, 6.39, 16.85], [-4.1, 3.84, 17.71], [-0.79, 0.22, 17.71], [-3.23, 1.38, 18.65], [-1.65, 5.0, 18.65], [0.0, 4.26, 19.5], [0.0, 0.64, 19.5], [-4.02, 6.07, 19.5], [-0.87, 2.45, 19.5], [-1.65, 7.14, 20.36], [-3.23, 3.52, 20.36], [-0.73, 4.67, 21.32], [-4.09, 0.99, 21.31], [-2.39, 0.33, 22.18], [-2.43, 3.98, 22.13], [-1.56, 2.17, 22.22], [-3.28, 5.78, 22.14], [-4.19, 3.35, 22.82], [-0.75, 7.08, 23.18], [-3.15, 0.53, 24.0], [-1.61, 4.59, 23.86], [-4.8, 3.25, 24.81], [-4.74, 6.85, 24.76], [-3.93, 5.06, 25.07], [-0.73, 2.08, 25.2], [-1.58, 0.08, 26.21], [-2.96, 2.67, 25.07], [-8.51, 2.89, 7.6], [-6.16, 6.5, 7.59], [-4.9, 5.77, 8.81], [-4.88, 2.15, 8.82], [-8.89, 0.33, 8.72], [-5.78, 3.95, 8.72], [-6.5, 1.28, 9.74], [-8.17, 4.9, 9.75], [-5.65, 6.01, 10.64], [-9.02, 2.38, 10.64], [-7.34, 1.65, 11.52], [-7.33, 5.27, 11.52], [-6.47, 3.45, 11.51], [-8.2, 7.07, 11.5], [-8.97, 4.52, 12.4], [-5.69, 0.9, 12.4], [-8.12, 2.02, 13.35], [-6.54, 5.64, 13.35], [-4.89, 4.9, 14.2], [-4.89, 1.28, 14.2], [-8.91, 6.71, 14.2], [-5.75, 3.09, 14.2], [-6.54, 0.54, 15.06], [-8.12, 4.16, 15.06], [-5.68, 5.32, 16.0], [-8.99, 1.7, 16.0], [-7.33, 0.96, 16.85], [-7.33, 4.58, 16.85], [-6.47, 2.77, 16.85], [-8.2, 6.39, 16.85], [-8.99, 3.84, 17.71], [-5.68, 0.22, 17.71], [-8.12, 1.38, 18.65], [-6.54, 5.0, 18.65], [-4.89, 4.26, 19.5], [-4.89, 0.64, 19.5], [-8.91, 6.07, 19.5], [-5.75, 2.45, 19.5], [-6.54, 7.14, 20.36], [-8.12, 3.52, 20.36], [-5.77, 4.65, 21.26], [-8.95, 1.06, 21.29], [-7.34, 0.23, 22.17], [-7.36, 3.84, 22.21], [-6.49, 2.04, 22.1], [-8.21, 5.66, 22.21], [-8.94, 3.2, 23.24], [-5.79, 6.55, 22.96], [-8.02, 0.68, 24.01], [-6.58, 3.97, 24.08], [-0.09, 3.97, 25.02], [-9.65, 0.28, 25.11], [-8.95, 5.7, 24.76], [-5.54, 1.44, 24.39], [-6.29, 5.91, 25.61], [-8.26, 3.47, 26.12], [-9.12, 5.16, 47.73], [-8.24, 0.15, 48.41], [-8.9, 1.19, 46.14], [-8.14, 3.61, 46.03], [-8.9, 4.83, 43.92], [-8.15, 0.02, 43.98], [-8.89, 1.19, 41.84], [-8.14, 3.61, 41.84], [-8.89, 4.81, 39.73], [-8.14, -0.01, 39.73], [-8.89, 1.19, 37.62], [-8.14, 3.61, 37.62], [-8.89, 4.81, 35.51], [-8.14, -0.01, 35.51], [-8.89, 1.19, 33.41], [-8.14, 3.61, 33.41], [-8.98, 4.89, 31.42], [-8.11, 0.02, 31.28], [-9.03, 1.27, 29.24], [-8.01, 3.56, 29.53], [-8.64, 5.0, 27.65], [-8.44, 0.19, 27.04], [-2.6, 2.75, 47.73], [-1.72, 4.98, 48.41], [-2.38, 6.02, 46.14], [-1.63, 1.2, 46.03], [-2.38, 2.42, 43.92], [-1.64, 4.84, 43.98], [-2.37, 6.01, 41.84], [-1.62, 1.19, 41.84], [-2.37, 2.39, 39.73], [-1.62, 4.81, 39.73], [-2.37, 6.01, 37.62], [-1.62, 1.19, 37.62], [-2.37, 2.39, 35.51], [-1.62, 4.81, 35.51], [-2.37, 6.01, 33.41], [-1.62, 1.19, 33.41], [-2.37, 2.41, 31.34], [-1.71, 4.85, 31.18], [-2.34, 5.87, 28.81], [-1.72, 1.04, 29.33], [-2.43, 2.07, 27.14], [-1.22, 4.31, 27.04], [-5.86, 0.34, 47.73], [-4.98, 2.57, 48.41], [-5.64, 3.6, 46.14], [-4.88, 6.03, 46.03], [-5.64, 0.0, 43.92], [-4.89, 2.43, 43.98], [-5.63, 3.6, 41.84], [-4.88, 6.02, 41.84], [-5.63, -0.02, 39.73], [-4.88, 2.4, 39.73], [-5.63, 3.6, 37.62], [-4.88, 6.02, 37.62], [-5.63, -0.02, 35.51], [-4.88, 2.4, 35.51], [-5.63, 3.6, 33.41], [-4.88, 6.02, 33.41], [-5.58, -0.01, 31.27], [-4.86, 2.42, 31.3], [-5.54, 3.72, 29.22], [-4.89, 6.15, 29.05], [-5.91, 0.3, 27.12], [-4.96, 2.65, 26.99]], "largest_force_eV_per_A": 0.077}, "notes_on_the_results": {"warnings": ["The slab of IrF₃ carries a field, by which its levels are put 0.13 eV higher at the interface than in its middle. The values are less sure for that.", "Alone, the slab of IrF₃ has states deep in its gap, as a face that isn't fully reconstructed does. Its bare levels, the dipole and the work may therefore be far from a real surface's, and so may the line-up where the crystals hardly bond.", "The joined cell has next to no gap in r²SCAN, so the offsets depend on how the states there are filled."]}, "run_times": ["structure search with the learned potential PET-MAD and D3 (178 atoms): 530 s on 16 vCPUs (AMD EPYC).", "r²SCAN+rVV10 potentials and edges of a bulk crystal in our DFT code, 2 runs (2 to 8 atoms): 5 to 13 s each on 16 vCPUs (AMD EPYC, Intel Xeon).", "HSE06 band edges of a bulk crystal in our DFT code, 2 runs (2 to 8 atoms): 9 to 19 s each on 16 vCPUs (AMD EPYC, Intel Xeon).", "r²SCAN+rVV10 relaxation of a slab in our DFT code, 7 runs (66 to 178 atoms): 109 to 1,090 s each on 16 vCPUs (Intel Xeon).", "r²SCAN+rVV10 single point of a slab in our DFT code, 7 runs (66 to 178 atoms): 55 to 373 s each on 16 vCPUs (Intel Xeon)."]}